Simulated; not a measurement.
{"property": "nucleation of a metal on a surface: a small cluster, flat against heaped", "metal": "Rh", "atoms": 5, "substrate": "Si(111), with one CH₃ on each top Si atom", "series": ["Rh clusters on Si(111), with one CH₃ on each top Si atom, by the number of atoms", "Clusters of 5 atoms on Si(111), with one CH₃ on each top Si atom, by the metal", "Clusters of 5 Rh atoms, by the substrate"], "slab": "The slab was cut from the bulk crystal, with 3 bilayers and an H-capped back. The lowest bilayer and its H are held. Its cell has 99 atoms. A cluster on top may be only metastable, and bindings can't be compared between metals here.", "method": "Plane-wave PAW DFT, with a dipole correction, a 2×2 k-mesh and 0.03 eV of Gaussian smearing, from which the energies are extrapolated to none. r²SCAN+rVV10 (cutoff 510 eV) chose the structures. PBEsol (510 eV) and rev-vdW-DF2 (510 eV) relaxed those again wherever they give a value, with no wider search. All are on r²SCAN+rVV10's lattice. In the DFT code each final energy had a search for lower electronic states with collinear spins, which doesn't try every magnetic order. There is no spin–orbit, zero-point or thermal term, and no vibrations were calculated. The free atom is in each method's lowest state, which needn't be the real atom's.", "search": "The learned potentials PET-MAD-S v1.6.0 and PET-OMat-S v1.0.0 (with D3) and a third one relaxed 566 random, grown and altered starts, some of them as deep as the lone adatom, and any that split or came within 4.3 Å of its periodic image was dropped. r²SCAN+rVV10 at 450 eV on a 1×1 k-mesh shifted off Γ began to relax 40 of their low structures, and went on with 15, of which 4 had the full settings. A potential also chose some of the relaxations' steps, but every structure here ends on DFT's own forces (at most 0.06 eV/Å, or 0.08 in the other relaxed methods). The heaped cluster was relaxed from a structure that another search had found.", "definitions": "A cluster is heaped if an atom sits on top of others, or stands over 1.2 Å above one and clearly further from the slab, so an upright one counts. Any other is called flat, and can be tilted, puckered or even three-dimensional. Either may be a saddle. One under which a bond of the slab has parted counts apart, as reacted. Reactions, alloying and defects weren't searched for. But for their difference, the energies are of the lower of flat and heaped, and a positive binding is a gain.", "known_errors": "This method missed our own marks against measurements. In r²SCAN+rVV10, dimers' binding on metals had a median error of 47% (0.09 eV; always guessing the measured median gives 34%), too strong in 6 of 14, with the right sign in 10 of 11 changes over 0.1 eV. Lone atoms' binding, nearly all on metals, had a median error of 26% (0.53 eV; always guessing the measured median gives 15%), too strong in 21 of 26, with the right sign in 48 of 62 changes over 0.1 eV. Whether the flat cluster of six is the lower gave the observed wetting in 50 of 59 pairs, and wrongly said 'wets' in 9 and 'does not wet' in 0, while guessing that metals alone are wetted gets 50. No nitride, silica or passivated face was among these. A search of twice the effort from another seed, on 25 random pairs of this sort, ended over 0.1 eV lower for 8 of 129 structures and as much higher for 1 (by at most 1.2 eV, or 11% of that one's binding against free atoms). It found 6 forms that the first hadn't, and missed 3. With a denser mesh (and a metal one layer thicker) or a wider sheet, the binding per atom of 12 clusters of four against free atoms moved by at most 0.09 eV (2%). Heaped less flat moved by at most 0.11 eV (10% of its mean size), but for one case whose new search missed the lowest heap, by 2.0 eV.", "doubts": ["Some of these results are doubtful; see the notes after them."], "note": "Its flat form's atoms differ in height by 1.8 Å, so that form isn't a level layer.", "energies_eV": {"heaped less flat, for the whole cluster (positive if flat is lower)": {"r²SCAN+rVV10": 0.48, "PBEsol": 0.36, "rev-vdW-DF2": 0.44}, "binding per atom, against lone adatoms": {"r²SCAN+rVV10": 0.9, "PBEsol": 0.86, "rev-vdW-DF2": 0.92}, "binding of the last atom, against a lone adatom": {"r²SCAN+rVV10": 1.08, "PBEsol": 1.04, "rev-vdW-DF2": 1.08}, "energy per atom over the bulk metal": {"r²SCAN+rVV10": 0.18, "PBEsol": -0.12, "rev-vdW-DF2": 0.28}, "binding per atom, against free atoms": {"r²SCAN+rVV10": 5.61, "PBEsol": 6.8, "rev-vdW-DF2": 5.83}, "binding against two clusters, of 3 and 2 atoms": {"r²SCAN+rVV10": 1.92, "rev-vdW-DF2": 1.92}}, "agreement_on_the_sign": {"heaped less flat, for the whole cluster (positive if flat is lower)": "all 3 methods agree", "binding per atom, against lone adatoms": "all 3 methods agree"}, "structures_in_r²SCAN+rVV10": {"surface_cell_ang": [[11.53, 0.0], [-5.77, 9.99]], "flat": {"shape": "three-dimensional", "raised_atoms": 0, "distances_between_neighbours_ang": [2.75, 2.75, 2.76, 2.86], "each_atom's_nearest_in_the_slab_ang": ["Si 2.35, Si 2.42, Si 2.44, Si 2.46, Si 2.48, Si 2.56", "Si 2.34, Si 2.40, Si 2.44, Si 2.50, Si 2.50", "Si 2.37, Si 2.39, Si 2.39, Si 2.43, Si 2.52, Si 2.62", "Si 2.37, Si 2.37, Si 2.37, Si 2.39, Si 2.47, Si 2.48", "Si 2.28, Si 2.42, Si 2.42, Si 2.45, Si 2.45, Si 2.47"], "heights_over_the_clean_slab's_highest_atom_but_H_ang": [-2.96, -4.6, -2.81, -2.75, -4.6], "largest_move_of_a_slab_atom_but_H_ang": 0.56, "atoms'_Hirshfeld_moments_muB": [0.0, 0.0, 0.0, 0.0, 0.0], "moment_of_the_cell_muB": 0.0, "work_function_eV": 3.32, "binding_within_the_cluster_lifted_off_and_frozen_eV": 7.44, "binding_of_that_frozen_cluster_to_the_slab_eV": 20.58, "distance_to_its_periodic_image_ang": 6.6, "atoms_from_its_middle_ang": ["Rh -0.50 2.10 0.58", "Rh -0.82 -0.09 -1.05", "Rh 1.16 -1.12 0.73", "Rh -2.59 -1.12 0.80", "Rh 2.76 0.23 -1.06"], "nearest_slab_atoms_ang": ["Si 0.92 1.51 -1.46", "Si -0.64 -2.38 -1.45", "Si 1.66 1.22 0.90", "Si -0.70 -0.03 1.72", "Si -2.83 1.24 0.76", "Si -4.67 -2.24 0.97", "Si -0.71 -2.60 0.85", "Si 1.12 -1.08 -2.27", "Si 3.04 2.30 -2.29", "Si 3.25 -2.33 0.97", "Si -0.71 4.50 0.88", "Si -2.69 -1.06 -2.28", "Si 5.01 1.14 -1.40", "Si 1.23 3.36 1.78", "Si 3.18 -2.18 -1.39", "Si -4.53 -0.03 1.86", "Si -2.72 -3.36 1.84", "Si -2.91 1.20 -1.56", "Si 1.30 -3.37 1.85", "Si 3.29 -0.12 1.88", "Si -2.61 3.38 1.70", "Si -1.01 2.40 -2.32", "Si 5.07 -1.06 -2.26", "Si -4.57 -2.19 -1.40", "Si 5.11 1.09 0.98", "Si -0.83 4.59 -1.48"]}, "heaped": {"shape": "three-dimensional", "raised_atoms": 1, "distances_between_neighbours_ang": [2.75, 2.78, 2.84, 2.84], "each_atom's_nearest_in_the_slab_ang": ["Si 2.35, Si 2.36, Si 2.44, Si 2.53, Si 2.53, Si 2.55", "Si 2.38, Si 2.40, Si 2.41, Si 2.41, Si 2.52, Si 2.54", "Si 2.34, Si 2.35, Si 2.40, Si 2.42, Si 2.45, Si 2.46", "Si 2.37, Si 2.38, Si 2.38, Si 2.42, Si 2.47, Si 2.48", "Si 2.29, Si 2.35, Si 2.36, Si 2.42, Si 2.45, Si 2.51"], "heights_over_the_clean_slab's_highest_atom_but_H_ang": [-3.47, -4.75, -2.82, -4.79, -2.64], "largest_move_of_a_slab_atom_but_H_ang": 0.88, "atoms'_Hirshfeld_moments_muB": [0.0, 0.0, 0.0, 0.0, 0.0], "moment_of_the_cell_muB": 0.0, "work_function_eV": 3.33, "binding_within_the_cluster_lifted_off_and_frozen_eV": 7.19, "binding_of_that_frozen_cluster_to_the_slab_eV": 20.35, "distance_to_its_periodic_image_ang": 7.4, "atoms_from_its_middle_ang": ["Rh 0.15 -2.07 0.22", "Rh 2.11 -0.46 -1.05", "Rh 1.53 1.42 0.87", "Rh -1.57 -0.32 -1.09", "Rh -2.22 1.43 1.05"], "nearest_slab_atoms_ang": ["Si -0.38 0.06 1.05", "Si -0.18 2.59 1.96", "Si -4.33 0.44 1.26", "Si 2.10 -3.04 1.13", "Si -1.96 3.77 0.99", "Si -1.70 1.81 -2.15", "Si -3.78 0.57 -1.06", "Si 0.33 1.12 -1.21", "Si 1.87 3.79 0.94", "Si 2.18 -2.85 -1.23", "Si 4.27 0.57 -1.36", "Si 0.24 -1.52 -2.15", "Si -4.04 2.70 2.01", "Si -2.47 -0.71 2.23", "Si 1.82 -0.81 1.86", "Si 3.78 0.44 0.96", "Si -1.87 -2.77 -1.14", "Si 2.37 1.77 -2.20", "Si -0.05 -3.97 1.89", "Si 4.08 -1.64 -2.15", "Si -2.07 -2.83 1.22", "Si -3.69 -1.59 -2.10", "Si 3.77 2.66 1.80"]}}, "lone_adatom": {"binding_against_the_free_atom_eV": {"r²SCAN+rVV10": 4.7, "PBEsol": 5.94, "rev-vdW-DF2": 4.91}, "in_r²SCAN+rVV10": {"each_atom's_nearest_in_the_slab_ang": ["Si 2.33, Si 2.33, Si 2.37, Si 2.39, Si 2.39, Si 2.46"], "heights_over_the_clean_slab's_highest_atom_but_H_ang": [-2.66], "largest_move_of_a_slab_atom_but_H_ang": 0.18, "atoms'_Hirshfeld_moments_muB": [0.1], "moment_of_the_cell_muB": 0.5, "work_function_eV": 3.54}}, "free_atom's_unpaired_electrons": {"r²SCAN+rVV10": 3.0, "PBEsol": 3.0, "rev-vdW-DF2": 3.0, "HSE06+D3(BJ)": 3.0}, "bulk_metal_cohesive_energy_eV": {"r²SCAN+rVV10": 5.79, "PBEsol": 6.67, "rev-vdW-DF2": 6.11}, "clean_slab_in_r²SCAN+rVV10": {"band_edges_from_the_vacuum_on_a_3x3_mesh_through_Gamma_eV": [-3.96, -2.72]}, "other_runs": "Those of the lone adatom, the clean slab and the other references are in this pair's record of two atoms, and each smaller cluster's in its own.", "notes_on_the_results": {"doubts": ["The lone adatom lies 2.7 Å below the slab's highest atom but H, and so in the surface or a hollow of it.", "An atom of the flat cluster of 4 lies 4.5 Å below the slab's highest atom but H, and so in the surface or a hollow of it.", "An atom of the flat cluster lies 4.6 Å below the slab's highest atom but H, and so in the surface or a hollow of it.", "Under the heaped cluster, a slab atom over 4.5 Å away moved by 0.7 Å, so its energy may include a change of the surface itself.", "An atom of the heaped cluster lies 4.8 Å below the slab's highest atom but H, and so in the surface or a hollow of it.", "The cluster that the energies use lies wholly beneath the slab's top layer, so they say nothing of how the metal binds to this surface or wets it."]}, "run_times": ["relaxations with a learned potential, and not DFT, 4 runs (104 atoms): 1 to 21 s each on one shared H100.", "search for a cluster's structures on the learned potential PET-MAD-S v1.6.0 (104 atoms): 775 s on 8 vCPUs (Intel Xeon).", "search for a cluster's structures on the learned potential PET-OMat-S v1.0.0 (104 atoms): 1,077 s on 8 vCPUs (AMD EPYC).", "r²SCAN+rVV10 points of a first look at a cluster (first steps chosen on PET-MAD-S v1.6.0, corrected to them), in the DFT code, 10 runs (104 atoms): 141 to 553 s each on 8 vCPUs (AMD EPYC, Intel Xeon).", "r²SCAN+rVV10 points of a first look at a cluster (first steps chosen on PET-OMat-S v1.0.0, corrected to them), in the DFT code, 13 runs (104 atoms): 119 to 616 s each on 8 vCPUs (AMD EPYC, Intel Xeon).", "r²SCAN+rVV10 points of a first look at a cluster, in the DFT code, 4 runs (104 atoms): 159 to 336 s each on 8 vCPUs (AMD EPYC, Intel Xeon).", "r²SCAN+rVV10 points that relax a cluster (first steps chosen on PET-MAD-S v1.6.0, corrected to them), in the DFT code, 6 runs (104 atoms): 125 to 333 s each on 8 vCPUs (AMD EPYC).", "r²SCAN+rVV10 points that relax a cluster, with the search for lower states (first steps chosen on PET-MAD-S v1.6.0, corrected to them), in the DFT code, 2 runs (104 atoms): 339 to 728 s each on 16 vCPUs (AMD EPYC).", "search for a cluster's structures at the lone adatom's depth, on the learned potential PET-MAD-S v1.6.0, 3 runs (104 atoms): 138 to 273 s each on 16 vCPUs (AMD EPYC, Intel Xeon).", "search for a cluster's structures at the lone adatom's depth, on the learned potential PET-OMat-S v1.0.0, 3 runs (104 atoms): 132 to 181 s each on 16 vCPUs (AMD EPYC, Intel Xeon).", "r²SCAN+rVV10 points that relax a cluster (first steps chosen on PET-OMat-S v1.0.0, corrected to them), in the DFT code, 2 runs (104 atoms): 57 to 132 s each on 8 vCPUs (AMD EPYC).", "r²SCAN+rVV10 points that relax a cluster, with the search for lower states (first steps chosen on PET-OMat-S v1.0.0, corrected to them), in the DFT code, 2 runs (104 atoms): 311 to 506 s each on 16 vCPUs (Intel Xeon).", "r²SCAN+rVV10 points of a first look at a cluster (first steps chosen on PET-MAD-S v1.6.0, corrected to them), in the DFT code, 7 runs (104 atoms): 21 to 59 s each on one H100.", "r²SCAN+rVV10 points of a first look at a cluster (first steps chosen on PET-OMat-S v1.0.0, corrected to them), in the DFT code, 6 runs (104 atoms): 19 to 49 s each on one H100.", "r²SCAN+rVV10 points that relax a cluster (first steps chosen on PET-OMat-S v1.0.0, corrected to them), in the DFT code, 2 runs (104 atoms): 15 to 18 s each on one H100.", "r²SCAN+rVV10 points that relax a cluster (first steps chosen on PET-MAD-S v1.6.0, corrected to them), in the DFT code, 5 runs (104 atoms): 24 to 82 s each on one H100.", "PBEsol points that relax a cluster, with the search for lower states (first steps chosen on PET-MAD-S v1.6.0, corrected to them), in the DFT code, 2 runs (104 atoms): 135 to 718 s each on 16 vCPUs (AMD EPYC, Intel Xeon).", "rev-vdW-DF2 points that relax a cluster, with the search for lower states (first steps chosen on PET-MAD-S v1.6.0, corrected to them), in the DFT code, 2 runs (104 atoms): 569 to 671 s each on 16 vCPUs (Intel Xeon).", "r²SCAN+rVV10 single points of a cluster lifted off its slab, with the search for lower states, in the DFT code, 2 runs (5 atoms): 557 to 611 s each on 8 vCPUs (AMD EPYC, Intel Xeon).", "r²SCAN+rVV10 points that relax a cluster, with the search for lower states, in the DFT code, 2 runs (104 atoms): 45 to 103 s each on one H100.", "PBEsol points that relax a cluster, with the search for lower states, in the DFT code (104 atoms): 25 s on one H100.", "rev-vdW-DF2 points that relax a cluster, with the search for lower states, in the DFT code (104 atoms): 43 s on one H100.", "r²SCAN+rVV10 single points of a cluster lifted off its slab, with the search for lower states, in the DFT code (5 atoms): 48 s on one H100."]}